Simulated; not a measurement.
{"formula": "NiTi2S4", "space_group": "Cm", "property": "Bader charges", "method": {"name": "r²SCAN, with Bader's analysis of the density", "program": "our DFT code", "known_error": "In our tests on over 100 crystals, our DFT code's and VASP's mean charges of an element differed by 0.01 e in the median, and by about 0.3 e at most, in perchlorates, where our DFT code's match a calculation with all the electrons."}, "notes": ["A Bader charge is not an oxidation state: in a salt it's usually smaller, and in an alloy it also counts how the atoms share the space.", "Our own script averages the atoms' charges, and gives any maximum of the density on a bond between two like atoms of a non-metal or metalloid to those atoms.", "Electrons between the atoms, as in an electride, count as an atom's unless the density has a maximum there."], "caution": "The crystal's structure or ground state is in some doubt; see the notes after the results.", "structure": {"cell": {"a": 12.891, "b": 3.496, "c": 5.985, "beta": 117.44}, "sites": [["Ni", "2a", 0, 0, 0], ["Ti", "2a", 0.1856, 0, 0.5095], ["Ti", "2a", 0.6737, 0, 0.0141], ["S", "2a", 0.0582, 0, 0.714], ["S", "2a", 0.3009, 0, 0.2953], ["S", "2a", 0.5552, 0, 0.2345], ["S", "2a", 0.805, 0, 0.8035]], "relaxed_in": "r²SCAN", "starting_structure": "a guess, made by putting other elements into another crystal's structure, and relaxing or resizing it with learned potentials"}, "values": {"mean_charges_e": {"Ni": 0.43, "Ti": 1.77, "S": -0.99}, "mean_basin_volumes_Å3": {"Ni": 11.6, "Ti": 9.0, "S": 22.5}}, "ground_state": {"method": "r²SCAN", "program": "our DFT code", "energy_above_hull_meV_per_atom": 0, "magnetic_order": "none"}, "notes_on_the_results": {"notes": ["The remaining notes are on the crystal's structure and ground state.", "The ground state's bands, in r²SCAN, touch or overlap only slightly, and that functional can close a real gap."]}, "run_times": {"this_property": ["Our DFT code, r²SCAN single point with Bader charges (7 atoms, 784 k-points): 13 s on 16 vCPUs (AMD EPYC)."]}}